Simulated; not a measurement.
{"series": "Light impurities in NbAl₃, at Nb vacancies", "what_changes": "the guest", "about": "These values are gathered from the members' own records, and the series may have further members that aren't given here. A pair of members is compared in the methods that have both. The methods disagree on it if two put it in opposite orders, each by more than any stated margin, and it's otherwise too close to tell if one is within that margin. Signs are counted likewise. A percentage is null where the mean size is within the margin. Agreement between methods doesn't show that they're right.", "quantities": [{"quantity": "the static solution energy from the guest's element, with the removed atom going to its own pure element, in eV", "methods_and_checks": ["Calculated in VASP, in an ideal crystal, at r²SCAN's structures, which began from learned potentials' searches. The other methods are single points. We found no sound measurement for this sort of guest and host, so these values are unchecked."], "members": [{"member": "H", "note": "The guest's element is taken as H₂ gas.", "r²SCAN": 3.08, "r²SCAN+rVV10": 3.09, "PBEsol": 2.65, "RPBE": 2.79}, {"member": "He", "note": "The guest's element is taken as He gas.", "r²SCAN": 3.81, "r²SCAN+rVV10": 3.82, "PBEsol": 3.36, "RPBE": 3.42}, {"member": "B", "note": "The guest's element is taken as α-rhombohedral B. The guest is hardly bound, or repelled, at the places tried near that vacancy, and one further off may bind it more.", "r²SCAN": 4.7, "r²SCAN+rVV10": 4.73, "PBEsol": 4.32, "RPBE": 4.15}, {"member": "N", "note": "The guest's element is taken as N₂ gas.", "r²SCAN": 2.15, "r²SCAN+rVV10": 2.08, "PBEsol": 1.79, "RPBE": 2.23}, {"member": "O", "note": "The guest's element is taken as O₂ gas.", "r²SCAN": -0.74, "r²SCAN+rVV10": -0.81, "PBEsol": -0.98, "RPBE": -0.56}, {"member": "F", "note": "The guest's element is taken as F₂ gas.", "r²SCAN": -0.29, "r²SCAN+rVV10": -0.32, "PBEsol": -0.44, "RPBE": -0.22}, {"member": "P", "note": "The guest's element is taken as P₂ gas, which is not its standard state.", "r²SCAN": 2.27, "r²SCAN+rVV10": 2.09, "PBEsol": 1.49, "RPBE": 1.99}, {"member": "S", "note": "The guest's element is taken as S₂ gas, which is not its standard state.", "r²SCAN": 1.86, "r²SCAN+rVV10": 1.69, "PBEsol": 1.12, "RPBE": 1.67}, {"member": "Cl", "note": "The guest's element is taken as Cl₂ gas.", "r²SCAN": 3.25, "r²SCAN+rVV10": 3.09, "PBEsol": 2.62, "RPBE": 3.09}, {"member": "Ar", "note": "The guest's element is taken as Ar gas. In the lowest interstitial at least one of the host's atoms has left its own site, which may take a high barrier. The values assume that such an atom stays near, though it may go off altogether and leave the guest with a vacancy. By the quicker settings, the guest in the undisturbed crystal lies about 0.5 eV higher, and would have a higher solution energy, a stronger binding to vacancies and perhaps a lower barrier, by up to that much. Its own record lists a doubt.", "r²SCAN": 8.21, "r²SCAN+rVV10": 8.07, "PBEsol": 7.28, "RPBE": 7.75}, {"member": "Br", "note": "The guest's element is taken as Br₂ gas, which is not its standard state.", "r²SCAN": 4.47, "r²SCAN+rVV10": 4.29, "PBEsol": 3.64, "RPBE": 4.19}, {"member": "I", "note": "The guest's element is taken as I₂ gas, which is not its standard state. In the lowest interstitial at least one of the host's atoms has left its own site, which may take a high barrier. The values assume that such an atom stays near, though it may go off altogether and leave the guest with a vacancy. Its own record lists a doubt.", "r²SCAN": 6.51, "r²SCAN+rVV10": 6.27, "PBEsol": 5.38, "RPBE": 5.96}], "agreement": {"margin": 0.03, "all methods": {"on_each_member's_sign": {"agree": 12, "disagree": 0}, "on_each_pair's_order": {"agree": 63, "disagree": 2, "too_close_to_tell": 1}}, "r²SCAN+rVV10 against r²SCAN": {"on_each_member's_sign": {"agree": 12, "disagree": 0}, "on_each_pair's_order": {"agree": 64, "disagree": 0, "too_close_to_tell": 2}, "mean_difference": -0.0992, "mean_absolute_difference_as_percent_of_the_mean_size": 3.1, "mean_absolute_difference_in_changes_between_members_as_percent_of_their_mean_size": 3.6}, "PBEsol against r²SCAN": {"on_each_member's_sign": {"agree": 12, "disagree": 0}, "on_each_pair's_order": {"agree": 64, "disagree": 1, "too_close_to_tell": 1}, "mean_difference": -0.588, "mean_absolute_difference_as_percent_of_the_mean_size": 17.1, "mean_absolute_difference_in_changes_between_members_as_percent_of_their_mean_size": 11.9}, "RPBE against r²SCAN": {"on_each_member's_sign": {"agree": 12, "disagree": 0}, "on_each_pair's_order": {"agree": 64, "disagree": 2}, "mean_difference": -0.235, "mean_absolute_difference_as_percent_of_the_mean_size": 8.4, "mean_absolute_difference_in_changes_between_members_as_percent_of_their_mean_size": 9.6}}}, {"quantity": "the static binding energy of an interstitial guest to the vacancy, positive where they attract, in eV", "methods_and_checks": ["Calculated in VASP, in an ideal crystal, at r²SCAN's structures, which began from learned potentials' searches. The other methods are single points. We found no sound measurement for this sort of guest and host, so these values are unchecked."], "members": [{"member": "H", "r²SCAN": 0.2, "r²SCAN+rVV10": 0.21, "PBEsol": 0.18, "RPBE": 0.22}, {"member": "He", "r²SCAN": 2.89, "r²SCAN+rVV10": 2.9, "PBEsol": 2.73, "RPBE": 2.77}, {"member": "B", "note": "The guest is hardly bound, or repelled, at the places tried near that vacancy, and one further off may bind it more.", "r²SCAN": -0.24, "r²SCAN+rVV10": -0.21, "PBEsol": -0.26, "RPBE": -0.28}, {"member": "N", "r²SCAN": 1.35, "r²SCAN+rVV10": 1.35, "PBEsol": 1.2, "RPBE": 1.24}, {"member": "O", "r²SCAN": 1.97, "r²SCAN+rVV10": 1.97, "PBEsol": 1.83, "RPBE": 1.85}, {"member": "F", "r²SCAN": 2.38, "r²SCAN+rVV10": 2.4, "PBEsol": 2.4, "RPBE": 2.37}, {"member": "P", "r²SCAN": 3.72, "r²SCAN+rVV10": 3.78, "PBEsol": 3.73, "RPBE": 3.58}, {"member": "S", "r²SCAN": 4.19, "r²SCAN+rVV10": 4.27, "PBEsol": 4.02, "RPBE": 3.87}, {"member": "Cl", "r²SCAN": 4.74, "r²SCAN+rVV10": 4.79, "PBEsol": 4.58, "RPBE": 4.43}, {"member": "Ar", "note": "In the lowest interstitial at least one of the host's atoms has left its own site, which may take a high barrier. The values assume that such an atom stays near, though it may go off altogether and leave the guest with a vacancy. By the quicker settings, the guest in the undisturbed crystal lies about 0.5 eV higher, and would have a higher solution energy, a stronger binding to vacancies and perhaps a lower barrier, by up to that much. Its own record lists a doubt.", "r²SCAN": 5.19, "r²SCAN+rVV10": 5.26, "PBEsol": 5.24, "RPBE": 4.94}, {"member": "Br", "r²SCAN": 5.64, "r²SCAN+rVV10": 5.71, "PBEsol": 5.53, "RPBE": 5.31}, {"member": "I", "note": "In the lowest interstitial at least one of the host's atoms has left its own site, which may take a high barrier. The values assume that such an atom stays near, though it may go off altogether and leave the guest with a vacancy. Its own record lists a doubt.", "r²SCAN": 4.96, "r²SCAN+rVV10": 5.0, "PBEsol": 4.85, "RPBE": 4.72}], "agreement": {"margin": 0.03, "all methods": {"on_each_member's_sign": {"agree": 12, "disagree": 0}, "on_each_pair's_order": {"agree": 66, "disagree": 0}}, "r²SCAN+rVV10 against r²SCAN": {"on_each_member's_sign": {"agree": 12, "disagree": 0}, "on_each_pair's_order": {"agree": 66, "disagree": 0}, "mean_difference": 0.0367, "mean_absolute_difference_as_percent_of_the_mean_size": 1.2, "mean_absolute_difference_in_changes_between_members_as_percent_of_their_mean_size": 1.5}, "PBEsol against r²SCAN": {"on_each_member's_sign": {"agree": 12, "disagree": 0}, "on_each_pair's_order": {"agree": 66, "disagree": 0}, "mean_difference": -0.08, "mean_absolute_difference_as_percent_of_the_mean_size": 3.0, "mean_absolute_difference_in_changes_between_members_as_percent_of_their_mean_size": 4.0}, "RPBE against r²SCAN": {"on_each_member's_sign": {"agree": 12, "disagree": 0}, "on_each_pair's_order": {"agree": 66, "disagree": 0}, "mean_difference": -0.164, "mean_absolute_difference_as_percent_of_the_mean_size": 5.4, "mean_absolute_difference_in_changes_between_members_as_percent_of_their_mean_size": 6.2}}}]}